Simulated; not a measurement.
{"series": "Pairs of Ga on a site of As with a defect between the sites in zinc-blende GaAs, at the charge +1", "what_changes": "the partner", "about": "These values are gathered from the members' own records, and the series may have further members that aren't given here. A pair of members is compared in the methods that have both. The methods disagree on it if two put it in opposite orders, each by more than any stated margin, and it's otherwise too close to tell if one is within that margin. Signs are counted likewise. A percentage is null where the mean size is within the margin. Agreement between methods doesn't show that they're right.", "quantities": [{"quantity": "the relaxation volume with the Fermi level tied to the conduction band's edge, in Å³", "methods_and_checks": ["Plane-wave PAW DFT, from supercells' stresses, with each method on its own lattice. Against measurements, and as a share of their mean size, HSE06 missed the volumes of 12 dopants in Si, Ge, GaAs and diamond by 20% on average, the pressure shifts of 16 levels in Si, Ge, GaAs and InP by 19%, and the traceless dipoles of 6 defects in Si and diamond by 26%, with every clear sign right. Most of those levels' shifts are largely the band's own. No other host was checked, and so no oxide or nitride."], "members": [{"member": "an interstitial H", "HSE06": 34.9, "DD-r²SCAN": 32.7, "r²SCAN": 30.9}, {"member": "an interstitial Li", "HSE06": 34.9, "DD-r²SCAN": 32.3, "r²SCAN": 30.3}], "agreement": {"margin": 0.7, "all methods": {"on_each_member's_sign": {"agree": 2, "disagree": 0}, "on_each_pair's_order": {"agree": 0, "disagree": 0, "too_close_to_tell": 1}}, "DD-r²SCAN against HSE06": {"on_each_member's_sign": {"agree": 2, "disagree": 0}, "on_each_pair's_order": {"agree": 0, "disagree": 0, "too_close_to_tell": 1}, "mean_difference": -2.4, "mean_absolute_difference_as_percent_of_the_mean_size": 6.9, "mean_absolute_difference_in_changes_between_members_as_percent_of_their_mean_size": null}, "r²SCAN against HSE06": {"on_each_member's_sign": {"agree": 2, "disagree": 0}, "on_each_pair's_order": {"agree": 0, "disagree": 0, "too_close_to_tell": 1}, "mean_difference": -4.3, "mean_absolute_difference_as_percent_of_the_mean_size": 12.3, "mean_absolute_difference_in_changes_between_members_as_percent_of_their_mean_size": null}}}]}